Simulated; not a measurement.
{"series": "The ideal strength of D0₂₂ crystals in tension along [1 0 0]", "what_changes": "the crystal", "about": "These values are gathered from the members' own records, and the series may have further members that aren't given here. A pair of members is compared in the methods that have both. The methods disagree on it if two put it in opposite orders, each by more than any stated margin, and it's otherwise too close to tell if one is within that margin. Signs are counted likewise. A percentage is null where the mean size is within the margin. Agreement between methods doesn't show that they're right.", "quantities": [{"quantity": "the peak stress, in GPa", "methods_and_checks": ["The ideal strength is the first peak of the true stress against the engineering strain, along a path that keeps the cell's periodicity and the symmetry that the load leaves. It is an upper bound for a crystal with no defects, and real ones usually fail far below it. Each functional followed its own path in VASP 6.6.1 (a patched build). On the cases calculated so far, the main method missed its check against published measurements, most of them taken from abstracts or at second hand: the limit in tension should be at least the strength of the best whiskers, nanowires and sheets, and was 2.4 times that at the median of 31 axes. But it was over 10% below in 5, mostly fcc metals along [1 1 0], whose measurements are themselves doubtful. Over all, the order was right in 84% of the pairs whose measurements differ by over 30%."], "members": [{"member": "D0₂₂ TiAl3", "r2SCAN": 17.8, "PBEsol": 16.8, "RPBE": 16.0}, {"member": "D0₂₂ VAl3", "note": "In r²SCAN the path becomes unstable at about 13.6% strain and 21.4 GPa, which is 98% of its highest stress, by a soft phonon at q = (0.5, 0.5, 0). Beyond that the crystal would leave this path. It may fail there, or turn into a less symmetric form that carries more, which wasn't followed. At the highest stress, r²SCAN has a state with moments of up to 1.22 μB that is 15.8 meV an atom lower. On the same structure its stress is about 12.4 GPa, against 22.0 without spin.", "r2SCAN": 22.0, "PBEsol": 18.4, "RPBE": 17.8}, {"member": "D0₂₂ NbAl3", "note": "In r²SCAN the path becomes unstable at about 14.5% strain and 24.4 GPa, which is 98% of its highest stress, by a soft phonon at q = (0.5, 0.5, 0). Beyond that the crystal would leave this path. It may fail there, or turn into a less symmetric form that carries more, which wasn't followed.", "r2SCAN": 24.8, "PBEsol": 21.8, "RPBE": 20.6}, {"member": "D0₂₂ TaAl3", "note": "In r²SCAN the path becomes unstable at about 13.5% strain and 23.1 GPa, which is 98% of its highest stress, by a soft phonon at q = (0.5, 0.5, 0). Beyond that the crystal would leave this path. It may fail there, or turn into a less symmetric form that carries more, which wasn't followed.", "r2SCAN": 23.6, "PBEsol": 20.6, "RPBE": 19.2}], "agreement": {"margin": 0.2, "all methods": {"on_each_member's_sign": {"agree": 4, "disagree": 0}, "on_each_pair's_order": {"agree": 6, "disagree": 0}}, "PBEsol against r2SCAN": {"on_each_member's_sign": {"agree": 4, "disagree": 0}, "on_each_pair's_order": {"agree": 6, "disagree": 0}, "mean_difference": -2.65, "mean_absolute_difference_as_percent_of_the_mean_size": 12.0, "mean_absolute_difference_in_changes_between_members_as_percent_of_their_mean_size": 34.5}, "RPBE against r2SCAN": {"on_each_member's_sign": {"agree": 4, "disagree": 0}, "on_each_pair's_order": {"agree": 6, "disagree": 0}, "mean_difference": -3.65, "mean_absolute_difference_as_percent_of_the_mean_size": 16.6, "mean_absolute_difference_in_changes_between_members_as_percent_of_their_mean_size": 34.5}}}, {"quantity": "the strain at the peak, in per cent", "methods_and_checks": ["The ideal strength is the first peak of the true stress against the engineering strain, along a path that keeps the cell's periodicity and the symmetry that the load leaves. It is an upper bound for a crystal with no defects, and real ones usually fail far below it. Each functional followed its own path in VASP 6.6.1 (a patched build). On the cases calculated so far, the main method missed its check against published measurements, most of them taken from abstracts or at second hand: the limit in tension should be at least the strength of the best whiskers, nanowires and sheets, and was 2.4 times that at the median of 31 axes. But it was over 10% below in 5, mostly fcc metals along [1 1 0], whose measurements are themselves doubtful. Over all, the order was right in 84% of the pairs whose measurements differ by over 30%."], "members": [{"member": "D0₂₂ TiAl3", "r2SCAN": 12.5, "PBEsol": 12.5, "RPBE": 12.8}, {"member": "D0₂₂ VAl3", "note": "In r²SCAN the path becomes unstable at about 13.6% strain and 21.4 GPa, which is 98% of its highest stress, by a soft phonon at q = (0.5, 0.5, 0). Beyond that the crystal would leave this path. It may fail there, or turn into a less symmetric form that carries more, which wasn't followed. At the highest stress, r²SCAN has a state with moments of up to 1.22 μB that is 15.8 meV an atom lower. On the same structure its stress is about 12.4 GPa, against 22.0 without spin.", "r2SCAN": 15.0, "PBEsol": 13.8, "RPBE": 13.8}, {"member": "D0₂₂ NbAl3", "note": "In r²SCAN the path becomes unstable at about 14.5% strain and 24.4 GPa, which is 98% of its highest stress, by a soft phonon at q = (0.5, 0.5, 0). Beyond that the crystal would leave this path. It may fail there, or turn into a less symmetric form that carries more, which wasn't followed.", "r2SCAN": 15.7, "PBEsol": 14.5, "RPBE": 14.6}, {"member": "D0₂₂ TaAl3", "note": "In r²SCAN the path becomes unstable at about 13.5% strain and 23.1 GPa, which is 98% of its highest stress, by a soft phonon at q = (0.5, 0.5, 0). Beyond that the crystal would leave this path. It may fail there, or turn into a less symmetric form that carries more, which wasn't followed.", "r2SCAN": 14.6, "PBEsol": 13.8, "RPBE": 13.8}], "agreement": {"margin": 2.0, "all methods": {"on_each_member's_sign": {"agree": 4, "disagree": 0}, "on_each_pair's_order": {"agree": 0, "disagree": 0, "too_close_to_tell": 6}}, "PBEsol against r2SCAN": {"on_each_member's_sign": {"agree": 4, "disagree": 0}, "on_each_pair's_order": {"agree": 0, "disagree": 0, "too_close_to_tell": 6}, "mean_difference": -0.8, "mean_absolute_difference_as_percent_of_the_mean_size": 5.5, "mean_absolute_difference_in_changes_between_members_as_percent_of_their_mean_size": null}, "RPBE against r2SCAN": {"on_each_member's_sign": {"agree": 4, "disagree": 0}, "on_each_pair's_order": {"agree": 0, "disagree": 0, "too_close_to_tell": 6}, "mean_difference": -0.7, "mean_absolute_difference_as_percent_of_the_mean_size": 5.9, "mean_absolute_difference_in_changes_between_members_as_percent_of_their_mean_size": null}}}]}